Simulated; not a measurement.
{"formula": "Ba4InIr3O12", "space_group": "C2/m", "property": "dielectric response", "method": {"name": "PBEsol+U (U = 2.5 eV on Ir) perturbation theory, at 0 K", "program": "dft", "known_error": "In our tests of PBEsol on magnetic insulators, nearly all with a U, the electronic permittivity was typically 17% above the measured one (17 crystals, whose mean errors ran from 5 to 40%), and the static one typically 15% off, mostly too high, and at worst by about 43% (19, many measured at room temperature), but no tested crystal had a moment on a 4d or 5d metal."}, "notes": ["HSE06, or a U, can also open a gap in a crystal that is really a metal, and an insulator's response then doesn't apply to it.", "The remaining notes are on the crystal's structure and ground state.", "The ground state's band edges weren't searched for again with spin–orbit coupling, so its gap with that may be too wide. The ground state's two gaps alone don't show whether spin–orbit coupling has inverted the bands.", "Without a U, r²SCAN can turn an insulating oxide or halide with moments into a metal.", "The magnetic orders were compared without spin–orbit coupling, which is strong on Ir, and can change which is lowest.", "r²SCAN can give a metal moments that are too large, or that the real one lacks, and can choose the wrong order."], "caution": "Some of these results are doubtful; see the notes after them.", "structure": {"cell": {"a": 10.159, "b": 5.792, "c": 10.41, "beta": 111.26}, "sites": [["Ba", "4i", 0.1295, 0, 0.3806], ["Ba", "4i", 0.2833, 0, 0.8658], ["In", "2a", 0, 0, 0], ["Ir", "2d", 0, 0.5, 0.5], ["Ir", "4i", 0.4223, 0, 0.2395], ["O", "4i", 0.2251, 0, 0.1041], ["O", "4i", 0.3765, 0, 0.6153], ["O", "8j", 0.0212, 0.2584, 0.8623], ["O", "8j", 0.1231, 0.2695, 0.6369]], "relaxed_in": "r²SCAN", "starting_structure": "a guess, made by putting other elements into another crystal's structure, and relaxing or resizing it with learned potentials"}, "values": {"static_permittivity": null, "electronic_permittivity": null, "ionic_permittivity": null, "refractive_index": null, "principal_refractive_indices": null, "birefringence": null, "reflectance_below_the_gap": null, "electronic_polarisability_Å3_per_formula_unit": null, "static_permittivity_tensor": null, "electronic_permittivity_tensor": null, "born_charges_e": null, "infrared_active_frequencies_cm-1": null, "permittivity_that_each_adds": null, "other_optical_frequencies_cm-1": null, "highest_polar_longitudinal_frequency_cm-1": null}, "ground_state": {"method": "r²SCAN", "program": "dft", "energy_above_hull_meV_per_atom": 0, "magnetic_order": "antiferromagnetic"}, "notes_on_the_results": {"notes": ["No permittivity is given. In r²SCAN the gap is under 0.3 eV, so the crystal was relaxed again in PBEsol+U, with a U of 2.5 eV on Ir. These results are for that crystal, and the structure that is given is the one from which it began. The new cell is 1.7% smaller. In PBEsol+U the crystal has no gap, so it screens a steady field completely.", "The crystal has no gap in r²SCAN, and a separate run found one of 0.92 eV in HSE06. That gap is without spin–orbit coupling, which could narrow or close it.", "The remaining notes are on the crystal's structure and ground state.", "The ground state's Fermi level lies about 0.4 eV below a gap of about 0.3 eV, with 4 holes between them for every 40 atoms."]}, "run_times": {"this_property": ["PBEsol+U single point, 6 runs (40 atoms, 16 k-points, spin-polarised): 36 to 82 s each on 4 vCPUs (Intel Xeon), summing to 5.2 min.", "PBEsol+U single point (40 atoms, 160 k-points, spin-polarised): 38 s on 16 vCPUs (AMD EPYC).", "PBEsol+U search for the lowest filling of the orbitals (40 atoms, 9 k-points, spin-polarised, light settings): 19 min on 4 vCPUs (Intel Xeon).", "PBEsol+U relaxation (40 atoms, 80 k-points, spin-polarised, 9 steps): 2.7 min on 16 vCPUs (Intel Xeon).", "PBEsol+U single point with band energies (40 atoms, 160 k-points, bands at 141 k-points, spin-polarised): 2.8 min on 16 vCPUs (Intel Xeon).", "Together these used 3.2 vCPU-hours."]}}